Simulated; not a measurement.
{"formula": "Gd2Ni2Cu", "space_group": "Immm", "property": "plasma frequency and Fermi velocity", "method": {"name": "r²SCAN", "program": "The DFT code and BoltzTraP2 26.3.1", "known_error": "In our tests on 28 metals, its plasma frequencies missed the measured ones by 13% in the median and were mostly too high, most of all in the magnets Fe and FeSn, at 1.7 and 2.6 times the measured."}, "notes": ["BoltzTraP2 interpolated the bands from 369 irreducible k-points. The sums over the Fermi surface are at 300 K, without spin–orbit coupling. The plasma frequency is Drude's, unscreened. All electrons are taken to have one mean free path λ, which isn't calculated. Correlations that make electrons heavier are left out.", "These are the figures of the magnetic order that is given, and can change much with that order.", "The remaining notes are on the crystal's structure and ground state.", "r²SCAN can choose the wrong magnetic order in a metal."], "caution": "The crystal's structure or ground state is in some doubt; see the notes after the results.", "values": {"plasma_frequency_eV": 3.78, "rms_fermi_velocity_1e5_m_per_s": 3.69, "resistivity_times_mean_free_path_1e-16_ohm_m2": 13.8, "lowest_plasma_frequency_eV": 3.34, "highest_plasma_frequency_eV": 4.53, "resistivity_times_mean_free_path_along_best_axis_1e-16_ohm_m2": 10.3, "resistivity_times_mean_free_path_along_worst_axis_1e-16_ohm_m2": 17.5, "spin_polarisation_of_current_percent": -11}, "structure": {"cell": {"a": 4.204, "b": 5.216, "c": 8.199}, "sites": [["Gd", "4i", 0, 0, 0.3016], ["Ni", "4g", 0, 0.2574, 0], ["Cu", "2b", 0, 0.5, 0.5]], "relaxed_in": "r²SCAN", "starting_structure": "a guess, made by putting other elements into another crystal's structure, and relaxing or resizing it with learned potentials"}, "ground_state": {"method": "r²SCAN", "program": "dft", "energy_above_hull_meV_per_atom": 0, "magnetic_order": "ferromagnetic", "kind_of_order_is_decided_in_this_method": false}, "notes_on_the_results": {"notes": ["The plasma frequency is 4.53 eV along a, 3.35 along c and 3.34 along b, with a root mean square of 3.78.", "The resistivity times λ is 10.3 × 10⁻¹⁶ Ω m² along a, 15.7 along b and 17.5 along c, with a harmonic mean of 13.8.", "The mean plasma frequency is 2.51 eV for the majority spin and 2.82 eV for the minority spin, which add in squares. In these sums the two spins have 0.38 and 0.34 states per eV and atom, with root-mean-square velocities of 3.38 and 3.99 × 10⁵ m/s. With one relaxation time, the current's spin polarisation is 11%, in favour of the minority spin.", "The remaining notes are on the crystal's structure and ground state.", "The magnetic order is undecided, since the lowest states are too close to rank with confidence."]}, "run_times": {"this_property": ["r²SCAN single point with band energies, 3 runs (5 atoms, 960 k-points, spin-polarised): from 19 s (bands at 152 k-points) to 62 s (bands at 320 k-points) on 16 vCPUs (Intel Xeon), summing to 1.7 min.", "BoltzTraP2, band interpolation and Boltzmann transport, 2 runs (5 atoms, 8 bands): 7 s (152 irreducible k-points) and 8 s (369 irreducible k-points) on 4 vCPUs (Intel Xeon).", "Together these used 28 vCPU-minutes."]}}